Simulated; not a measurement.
{"film": "amorphous In–Ga–Zn oxide (In:Ga:Zn = 3:1:2)", "defect": "one F in place of an O", "series": "F atoms in place of O in amorphous In–Ga–Zn oxide (In:Ga:Zn = 3:1:2), from site to site", "method": "Plane-wave PAW DFT in our DFT code, at the one k-point (¼, ¼, ¼) and at the film's own fixed lattice. r²SCAN found the structures, with the middle of a smooth cutoff at 330 eV in the searches and then at 540 eV. HSE06, DD-PBE0 and HISS are single points at those structures, at 510 eV. DD-PBE0 has 1/ε∞ = 0.26 of exact exchange, by the film's calculated ε∞, and HISS is a double range-separated hybrid. An even number of electrons was relaxed without spin, and then tested for a lower magnetic state in r²SCAN, but not in the hybrids. \"HSE06, relaxed\" is no single point, but has each structure converged again in HSE06. At each charge DFT relaxed starting structures about the site. Where a first round of those gave a form of the wanted sort, with an even number of electrons, a learned potential proposed more. The lowest form of that sort was taken, which needn't be the lowest in the cell. Where hops were searched, it then settled, step by step, into any lower minimum that it reaches with its charge kept, either over less than 0.2 eV or, if that minimum is no hop away, by a way no higher than its lowest hop. The film wasn't annealed about it. At +1 it's the ion F⁻ at the chosen O's site, or within 2.5 Å of it. At −1, r²SCAN searched for a form that traps two further electrons on metals, of which one lies within 4.2 Å of that site or of the ion. Where there is none, or the level (+1/−1) lies over the conduction edge, it's a shallow donor as far as this search shows, and any such trap is at most metastable. Its starts had the ion at or beside its site, so that form and level are for an ion that has had no time to diffuse away. Parting into a neutral vacancy and a distant ion is often lower, and is estimated apart, where both were calculated. That adds the vacancy's formation energy to that of the added ion that is its cell's lowest in r²SCAN, with no interaction or barrier. Charge 0 wasn't searched, since all three traps of one electron that we tested gave it to the band in a larger cell. A hop moves the defect by over 1.5 Å, or changes which anions are bonded to each other. It keeps its charge all the way, and in r²SCAN has a barrier back of at least 0.15 eV. Ways on which the charge leaves for a band weren't aimed at, and don't count. A move of under 2.5 Å counts only if the ion both loses a metal and gains one. Changing places with an O was hardly searched. A hop may only cross the void that it's in, and leaving that can take several times as much, so the lowest doesn't show how mobile it is. Its hops were aimed at places between the film's atoms. Most leave its own site vacant, though an O may move in. Those by way of a second vacancy, which may be far lower, weren't searched. A hop's barrier is r²SCAN's highest saddle over the start, with no zero-point energy or correction for images. Where it has several, those within 0.1 eV of that one were tested too, and some lower ones, as where its prefactor is large. Its rate adds the waiting time over any of them that lengthens the wait by a quarter or more in some method. An untested one may still be the slowest. A rate is along that one way, and counts no time in any minimum but the start. A hop's end may fall further. A single hop may be undone, so these aren't the activation energies of diffusion. Climbing-image nudged elastic bands (NEBs) ran towards the likeliest neighbouring minima. A saddle was sought at each hump, and any that converged was relaxed down both sides, until saddles, or NEBs with no hump, joined the two ends, or a few rounds had run. The lowest hops found are given, with each sort of end in turn. Rates are from harmonic transition-state theory with quantum modes and no thermal expansion, times Skodje and Truhlar's tunnelling factor for a parabolic barrier. A prefactor is one saddle's rate divided by exp(−barrier/kT), so it includes the zero-point energy, which the barrier leaves out. Every method's rate has r²SCAN's prefactor, in which any other mode within 15 cm⁻¹ of zero counts as 15. The modes are the whole cell's, at the lower cutoff. Structures and charges are r²SCAN's. A way that was still unjoined after a few rounds of NEBs was dropped, unless those put it under every joined hop, in which case more were run. In, Ga and Zn count as bonded to O, F or N within 2.65, 2.35 and 2.5 Å, and to Cl within 0.35 more. Two anions are bonded within 2.1 Å, or 2.3 with Cl. A metal's count of O leaves out an added O₂. Its bond to O is broken or made if it passes that length by 0.15 Å on both sides.", "film's_making": "The film is modelled by 7 cubic, periodic and stoichiometric cells of 168 atoms, with no surface and no hydrogen of their own. A learned potential cooled each from a melt, at 10 K/ps from 1,900 to 700 K, at no pressure. 1 more of this film's cells was dropped for beginning to crystallise. r²SCAN relaxed the cells to zero pressure, though a cube keeps a shear stress of about 1 GPa, and aged them: it put a vacancy (neutral, and +2) or a proton at each O, or a hydride beside each metal atom, relaxed, undid that and relaxed again, and kept any form that was over 0.04 eV lower with no O–O or metal–metal bond. A wider search can still find lower ones. A sputtered or ALD film isn't made so, and its structure may differ.", "known_errors": "At 14 sites of seven such defects in two compositions, r²SCAN's search was repeated with about twice the starts and paths. Two, of F and Cl in an O's place, found lower starts and hadn't ended. Of the others' 14 lowest barriers, eight stayed within 0.05 eV, and six fell, by 3 to 23%, so a lower hop is often missed. Converged again in cells four times as large, in r²SCAN at the lower cutoff, 13 barriers moved by 0.06 eV (root mean square; 4% of their mean), and one of them by about 20%. Another, which moves 26 atoms, didn't converge there. At the same structures, 94 r²SCAN barriers, none of them O₂'s, differed in VASP by 0.05 eV (root mean square; 4% of their mean), and the oxide ion's by 9%. Against the RPA at the same structures, 131 barriers of F, Cl, N₂ and the oxide ion differed by 8% in r²SCAN, 4% in HSE06, 5% in DD-PBE0 and 14% in HISS (root mean squares, over their mean of 1.3 eV). These defects' prefactors weren't tested, and nor was the harmonic approximation.", "lab_check": "We know of no measured barrier or rate that is surely this defect's, so these values are unchecked.", "cell": {"atoms": "In36 Ga12 Zn24 O96", "side_Å": 13.01, "film's_density_g/cm³": 6.19}, "site": "cell 5, site 82 (In3), an O that was chosen at random, apart from its cell's others", "charges": [{"charge": "+1", "start": {"it_is": "a fluoride ion", "its_anions": [{"atom": "F", "its_metals_(and_how_many_O_each_has)": "In at 2.08 Å (5 O), In at 2.20 Å (5 O)", "Bader_charge_e": -0.8}]}, "search": "18 relaxations at neighbouring places, 22 NEBs and 22 saddles, some of which may be the same", "hops": [{"hop": "F moves to another place", "its_move_Å": 2.77, "its_metals": {"kept": "In", "lost": "In", "gained": "In"}, "from_its_site_at_the_start_and_the_end_Å": [1.0, 2.7], "an_O_ends_within_1_Å_of_where_it_was": false, "saddles_on_the_way": 4, "film's_change": {"furthest_move": "F by 2.77 Å", "move_over_0.5_Å": "1 F, 9 O, 2 In and 1 Ga", "bonds_broken": "5 In–O, 1 Ga–O and 1 Zn–O", "bonds_made": "5 In–O, 2 Ga–O and 1 Zn–O"}, "saddle": {"its_unstable_mode_moves_most": "O", "its_anions": [{"atom": "F", "its_metals_(and_how_many_O_each_has)": "In at 2.16 Å (4 O), In at 2.31 Å (4 O)", "Bader_charge_e": -0.8}], "moving_O's_metals": "In at 2.00 Å (5 O), In at 2.00 Å (4 O)", "atoms_within_3.5_Å_of_the_moving_O_xyz": "O 0.00 0.00 0.00; In 1.98 0.28 0.00; In -1.68 0.86 -0.66; O -1.56 -2.18 -0.49; F -0.17 2.55 -1.13; Zn 0.09 -2.56 -1.32; Ga -1.12 -2.55 1.26; O 2.74 -1.21 1.30; O 2.56 1.58 1.61; O 2.06 -2.42 -1.24; O 2.44 2.12 -1.24", "imaginary_wavenumber_cm⁻¹": 87}, "end": {"it_is": "a fluoride ion", "its_anions": [{"atom": "F", "its_metals_(and_how_many_O_each_has)": "In at 2.17 Å (4 O), In at 2.27 Å (4 O)", "Bader_charge_e": -0.8}]}, "end_over_the_start_eV": {"r²SCAN": 0.43, "HSE06": 0.36, "DD-PBE0": 0.36, "HISS": 0.29, "HSE06, relaxed": 0.37}, "barrier_eV": {"r²SCAN": 2.15, "HSE06": 2.08, "DD-PBE0": 2.08, "HISS": 2.01, "HSE06, relaxed": 2.09}, "barrier's_range_across_methods": {"eV": 0.13, "percent_of_their_mean": 6}, "zero-point_change_eV": 0.03, "rates": {"100 °C": {"prefactor_THz": 6.6, "log10_of_the_rate_per_second": {"r²SCAN": -16.2, "HSE06": -15.3, "DD-PBE0": -15.2, "HISS": -14.4, "HSE06, relaxed": -15.4}, "range_in_decades": 1.8}, "250 °C": {"prefactor_THz": 8.3, "log10_of_the_rate_per_second": {"r²SCAN": -7.7, "HSE06": -7.1, "DD-PBE0": -7.1, "HISS": -6.5, "HSE06, relaxed": -7.2}, "range_in_decades": 1.3}, "400 °C": {"prefactor_THz": 9.2, "log10_of_the_rate_per_second": {"r²SCAN": -3.1, "HSE06": -2.6, "DD-PBE0": -2.6, "HISS": -2.1, "HSE06, relaxed": -2.7}, "range_in_decades": 1.0}}, "notes": ["Much of the cell rearranges on the way, so its barrier and prefactor may depend strongly on the cell's size."]}], "barriers_of_the_other_hops_that_were_found,_in_r²SCAN_at_the_lower_cutoff_eV": [2.18, 2.98], "notes": ["r²SCAN's search also met a minimum 0.11 eV under the start, with the defect 2.6 Å away and 12 of the atoms moved by over 0.5 Å."]}], "note_on_the_runs": "A run of rough relaxations has up to four, with the time of all and the steps of the longest.", "run_times": ["rough r²SCAN relaxations of a search, in our DFT code, 5 runs (168 atoms): 542 to 1,758 s each on 4 vCPUs (AMD EPYC, AMD EPYC 9755, Intel Xeon).", "rough r²SCAN bands, with their saddles and descents, in our DFT code, 22 runs (168 atoms): 356 to 5,146 s each on 4 vCPUs (AMD EPYC, AMD EPYC 9755, Intel Xeon).", "r²SCAN saddle search and single point, in our DFT code (168 atoms): 327 s on 8 vCPUs (AMD EPYC 9755).", "single points in HSE06, DD-PBE0, HISS, with the search for lower states, in our DFT code, 2 runs (168 atoms): 40 s each on one H100.", "HSE06 saddle search and single point, in our DFT code (168 atoms): 30 s on one H100.", "r²SCAN relaxation and single point, in our DFT code (168 atoms): 242 s on 8 vCPUs (AMD EPYC 9755).", "HSE06 relaxation and single point, in our DFT code (168 atoms): 23 s on one H100.", "the whole cell's rough r²SCAN force constants, by finite differences, in our DFT code, 2 runs (168 atoms): 199 to 201 s each on one H100."]}